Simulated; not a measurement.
{"property": "how strain changes a point defect's energies", "host": "silicon", "formula": "Si", "defect": "an interstitial H paired with an interstitial O", "symbol": "H_i–O_i", "method": "Plane-wave PAW DFT, in a supercell of 256 sites with one k-point away from Γ, Gaussian smearing of 0.01 eV and no symmetry, at 0 K and without vibrations, dispersion or spin–orbit coupling. Each charge starts from its own lowest site, structure and spin, which a search of many sites, rebonded shapes and random moves had found in r²SCAN and HSE06, without strain and with an older build. HSE06 relaxed the atoms to 0.005 eV/Å without strain, and to 0.01 at each strain of the series. DD-r²SCAN and r²SCAN each moved the atoms again, without strain. Each method has its own lattice and elastic constants, and its cutoff's middle is 510 eV in HSE06, 570 eV in DD-r²SCAN and 570 eV in r²SCAN. DD-r²SCAN is a dielectric-dependent global hybrid on r²SCAN, whose 8.5% of exact exchange is the inverse of r²SCAN's optical permittivity. G₀W₀ gives only the slope of the host's gap, on r²SCAN's orbitals and lattice and among 6×6×6 k-points, and warned that its gap or screening isn't converged. Each relaxed cell was searched for lower electronic states. A strained one starts from the unstrained structure and magnetic order, so another form may come lower under strain. Dipoles come from the stress less the perfect supercell's, averaged over the defect's own symmetry. Charged formation energies have Kumagai and Oba's correction, with r²SCAN's static permittivity and its slope in the strain. Their dipoles take the band edge's own slope, in place of the program's estimated offset.", "known_error": "Against measurements, and as a share of their mean size, HSE06 missed the volumes of 12 dopants in Si, Ge, GaAs and diamond by 20% on average, the pressure shifts of 16 levels in Si, Ge, GaAs and InP by 19%, and the traceless dipoles of 6 defects in Si and diamond by 26%, with every clear sign right. Most of those levels' shifts are largely the band's own. No other host was checked, and so no oxide or nitride.", "definitions": "Strain and stress are positive in tension. The conventional cell's a lies along x and its b in the plane of x and y, and tensors are listed as xx, yy, zz, yz, xz and xy. The elastic dipole is minus the formation energy's slope in the strain, with the atoms' chemical potentials fixed. The relaxation volume is that energy's slope in the pressure, where 1 Å³ is 6.24 meV/GPa. It's the crystal's change of volume at a fixed number of sites. An atom's listed neighbours are only its nearest, and may leave out bonds that are over about a tenth longer. A charged defect's values depend on where its electrons go, and have the Fermi level tied to the valence band's top unless they name the conduction band. Where a strain splits either edge, dipoles and slopes take its mean, while the series takes the highest valence state and the lowest conduction one. Under biaxial strain the crystal is a film on the named plane with a free face, and under uniaxial stress a bar along the named direction with free sides, both by linear elasticity. Slopes are for the printed orientation under each equivalent plane or direction. The series takes at each sign the one that lowers the energy most, as if the defect could turn. Each charge is oriented and turned by itself, so the difference of two charges' printed slopes needn't be a level's.", "notes": [], "host_crystal": {"space_group": "Fd-3m", "a_b_c_Å": {"HSE06": [5.439, 5.439, 5.439], "DD-r²SCAN": [5.438, 5.438, 5.438], "r²SCAN": [5.444, 5.444, 5.444]}, "volume_per_atom_Å3": {"HSE06": 20.11, "DD-r²SCAN": 20.1, "r²SCAN": 20.17}, "bulk_modulus_GPa": {"HSE06": 98, "DD-r²SCAN": 99, "r²SCAN": 97}, "elastic_constants_in_HSE06_GPa": {"C11": 169, "C12": 63, "C44": 81}, "band_gap_eV": {"HSE06": 1.14, "DD-r²SCAN": 1.13, "r²SCAN": 0.77}, "gap_under_pressure_meV_per_GPa": {"HSE06": -17.8, "DD-r²SCAN": -17.0, "r²SCAN": -17.7, "G₀W₀": -15.4}, "dipole_to_add_per_unit_charge_for_the_conduction_band_in_HSE06_eV": [-1.7, -1.7, -1.7, 0.0, 0.0, 0.0]}, "states": [{"charge": 1, "net_spin_μB": 0, "structure_in_HSE06": {"point_group_within_0.04_Å": "m", "in_words": "One H lies between the sites, with 2 Si at 1.58 to 1.62 Å. One O lies between the sites, with 2 Si at 1.61 to 1.65 Å. The host's other largest moves are Si by 0.45 Å, Si by 0.41 Å and Si by 0.36 Å.", "nearest_atoms_Å": ["O 0.78 -0.78 -0.47", "H -0.78 0.78 0.47", "Si 0.28 -0.28 0.97", "Si -1.30 1.30 -0.97", "Si 1.86 -1.86 -1.10"]}, "Bader_charges_and_volumes_in_HSE06": "H -0.76 e and 7.7 Å³; O -1.72 e and 15.7 Å³", "elastic_dipole_eV": {"HSE06": [10.2, 10.2, 10.7, 2.9, -2.9, -4.2], "DD-r²SCAN": [10.2, 10.2, 10.8, 2.9, -2.9, -4.4], "r²SCAN": [10.1, 10.1, 10.6, 2.9, -2.9, -4.3]}, "relaxation_volume_Å3": {"HSE06": 17.0, "DD-r²SCAN": 16.9, "r²SCAN": 17.0}, "relaxation_volume_with_the_Fermi_level_at_the_conduction_band_Å3": {"HSE06": 14.1, "DD-r²SCAN": 14.1, "r²SCAN": 14.2}, "slopes_of_the_formation_energy": {"meV_per_%_of_biaxial_strain": {"(0 0 1)": {"HSE06": -125, "DD-r²SCAN": -125, "r²SCAN": -124}, "(0 1 0), (1 0 0)": {"HSE06": -134, "DD-r²SCAN": -135, "r²SCAN": -133}}, "meV_per_%_of_strain_under_uniaxial_stress": {"[1 1 0]": {"HSE06": -13, "DD-r²SCAN": -12, "r²SCAN": -12}, "[1 -1 0]": {"HSE06": -103, "DD-r²SCAN": -105, "r²SCAN": -104}, "[1 0 -1], [0 1 1]": {"HSE06": -93, "DD-r²SCAN": -94, "r²SCAN": -93}, "[1 0 1], [0 1 -1]": {"HSE06": -32, "DD-r²SCAN": -32, "r²SCAN": -32}}}}, {"charge": -1, "net_spin_μB": 0, "structure_in_HSE06": {"point_group_within_0.04_Å": "3m", "in_words": "One O lies between the sites, with 2 Si at 1.59 to 1.68 Å. One H lies between the sites, with 1 Si at 1.64 Å. One Si has 1 H at 1.64 Å, 1 O at 1.68 Å and 3 Si at 2.33 Å, and lies 0.63 Å from a site of Si, which in the perfect crystal has 4 neighbours at a mean 2.35 Å.", "nearest_atoms_Å": ["Si -0.01 0.01 0.01", "O 0.96 -0.96 -0.96", "H -0.96 0.96 0.95", "Si 1.88 -1.88 -1.88", "Si 1.73 1.10 1.10", "Si -1.10 1.10 -1.73", "Si -1.10 -1.73 1.10"]}, "Bader_charges_and_volumes_in_HSE06": "O -1.72 e and 15.9 Å³; H -0.60 e and 6.4 Å³; Si +1.82 e and 9.4 Å³", "elastic_dipole_eV": {"HSE06": [7.2, 7.2, 7.2, 3.0, -3.0, -3.0], "DD-r²SCAN": [7.3, 7.3, 7.3, 3.1, -3.1, -3.1], "r²SCAN": [7.1, 7.1, 7.1, 3.1, -3.1, -3.1]}, "relaxation_volume_Å3": {"HSE06": 11.8, "DD-r²SCAN": 11.9, "r²SCAN": 11.8}, "relaxation_volume_with_the_Fermi_level_at_the_conduction_band_Å3": {"HSE06": 14.7, "DD-r²SCAN": 14.6, "r²SCAN": 14.6}, "slopes_of_the_formation_energy": {"meV_per_%_of_biaxial_strain": {"(0 0 1), (0 1 0), (1 0 0)": {"HSE06": -91, "DD-r²SCAN": -93, "r²SCAN": -90}}, "meV_per_%_of_strain_under_uniaxial_stress": {"[1 1 0], [1 0 1], [0 1 -1]": {"HSE06": -10, "DD-r²SCAN": -10, "r²SCAN": -9}, "[1 -1 0], [1 0 -1], [0 1 1]": {"HSE06": -75, "DD-r²SCAN": -76, "r²SCAN": -75}}}}], "levels": [{"transition": "(+1/-1)", "above_the_valence_band_eV": {"HSE06": 0.7, "DD-r²SCAN": 0.67, "r²SCAN": 0.47}, "growth_of_its_distance_from_the_valence_band_meV_per_GPa": {"HSE06": -16, "DD-r²SCAN": -16, "r²SCAN": -16}, "growth_of_its_distance_from_the_conduction_band_meV_per_GPa": {"HSE06": -2, "DD-r²SCAN": -1, "r²SCAN": -1}}], "agreement_of_the_methods": "Each of the defect's volumes and slopes has 3 methods. Of the 14 that aren't close to zero, they agree on every sign, and their range is a median 1% of the largest size. They agree on the order of the charges' volumes.", "series_in_HSE06": {"hydrostatic_pressure": {"volume_change_%": [-1.5, 0.0, 1.5], "pressure_GPa": [1.52, 0.0, -1.42], "band_gap_eV": [1.109, 1.136, 1.162], "charge_+1": {"change_in_formation_energy_meV": [156, 0, -155], "the_same_at_the_conduction_band_meV": [129, 0, -129], "mean_distance_from_H_to_its_2_nearest_Si_Å": [1.597, 1.6, 1.603], "mean_distance_from_O_to_its_2_nearest_Si_Å": [1.631, 1.63, 1.629]}, "charge_-1": {"change_in_formation_energy_meV": [110, 0, -107], "mean_distance_from_O_to_its_2_nearest_Si_Å": [1.633, 1.635, 1.637], "mean_distance_from_H_to_its_1_nearest_Si_Å": [1.644, 1.644, 1.644]}, "(+1/-1)_above_the_valence_band_eV": [0.675, 0.698, 0.722]}, "biaxial_strain_on_(0 0 1)_unless_another_is_named": {"strain_%": [-2.0, -1.0, 0.0, 1.0, 2.0], "stress_GPa": [-3.92, -1.9, 0.0, 1.8, 3.49], "volume_change_per_unit_strain": 1.26, "band_gap_eV": [0.89, 1.015, 1.136, 0.965, 0.8], "rise_of_the_valence_top_beyond_its_mean_slope_meV": [97, 46, 0, 86, 169], "what_spin–orbit_coupling_would_add_to_that_rise_meV": [0, 0, 0, -14, -15], "charge_+1": {"plane": ["(0 0 1)", "(0 0 1)", null, "(0 1 0)", "(0 1 0)"], "change_in_formation_energy_meV": [339, 169, 0, -50, -107], "the_same_at_the_conduction_band_meV": [93, 48, 0, -221, -443], "mean_distance_from_H_to_its_2_nearest_Si_Å": [1.599, 1.599, 1.6, 1.603, 1.606], "mean_distance_from_O_to_its_2_nearest_Si_Å": [1.633, 1.632, 1.63, 1.629, 1.629]}, "charge_-1": {"change_in_formation_energy_meV": [83, 45, 0, -177, -352], "mean_distance_from_O_to_its_2_nearest_Si_Å": [1.632, 1.633, 1.635, 1.637, 1.639], "mean_distance_from_H_to_its_1_nearest_Si_Å": [1.644, 1.644, 1.644, 1.644, 1.644]}, "(+1/-1)_above_the_valence_band_eV": [0.57, 0.636, 0.698, 0.634, 0.575]}, "uniaxial_stress_along_[1 1 0]_unless_another_is_named": {"strain_%": [-1.0, 0.0, 1.0], "stress_GPa": [-1.76, 0.0, 1.7], "volume_change_per_unit_strain": 0.59, "band_gap_eV": [1.027, 1.136, 1.048], "rise_of_the_valence_top_beyond_its_mean_slope_meV": [74, 0, 40], "what_spin–orbit_coupling_would_add_to_that_rise_meV": [-13, 0, -5], "charge_+1": {"direction": ["[1 1 0]", null, "[1 -1 0]"], "change_in_formation_energy_meV": [87, 0, -65], "the_same_at_the_conduction_band_meV": [-22, 0, -153], "mean_distance_from_H_to_its_2_nearest_Si_Å": [1.599, 1.6, 1.601], "mean_distance_from_O_to_its_2_nearest_Si_Å": [1.629, 1.63, 1.628]}, "charge_-1": {"direction": ["[1 1 0]", null, "[1 -1 0]"], "change_in_formation_energy_meV": [-66, 0, -114], "mean_distance_from_O_to_its_2_nearest_Si_Å": [1.636, 1.635, 1.637], "mean_distance_from_H_to_its_1_nearest_Si_Å": [1.648, 1.644, 1.649]}, "(+1/-1)_above_the_valence_band_eV": [0.621, 0.698, 0.673]}}, "run_times": ["HSE06 relaxation and search for lower states of the perfect supercell, in the DFT code (256 atoms): 48 s on one H200.", "HSE06 relaxation and search for lower states, in the DFT code, 2 runs (258 atoms): 58 to 73 s each on one H200.", "HSE06 relaxations and searches for lower states under strain of the perfect supercell, in the DFT code, 5 runs (256 atoms): 83 to 147 s each on one H200.", "HSE06 relaxations and searches for lower states under strain, in the DFT code (258 atoms): 423 s on one H100.", "HSE06 relaxations and searches for lower states under strain, in the DFT code (258 atoms): 419 s on one H200.", "DD-r²SCAN relaxation and search for lower states of the perfect supercell, in the DFT code (256 atoms): 62 s on one H200.", "DD-r²SCAN relaxation and search for lower states, in the DFT code, 2 runs (258 atoms): 65 to 74 s each on one H200.", "r²SCAN relaxation and search for lower states of the perfect supercell, in the DFT code (256 atoms): 229 s on 16 vCPUs (AMD EPYC).", "r²SCAN relaxation and search for lower states, in the DFT code, 2 runs (258 atoms): 177 to 232 s each on 16 vCPUs (AMD EPYC)."]}